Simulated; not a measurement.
{"formula": "Pd5CuSb", "space_group": "P4/mmm", "property": "orbital make-up of the electronic states", "method": {"name": "r²SCAN, with Löwdin's projections of the states", "program": "our DFT code", "known_error": "In our tests on 61 crystals, our DFT code and VASP agreed within 0.05 eV on a centre and 1 point on a share nine times in ten, but another choice of orbitals often changes a share by 10 to 60% of itself, and typically moves a centre by 0.1 eV, or by 0.3 for an early metal's d and 0.7 for a metal's p."}, "notes": ["Our DFT code projects the states on free atoms' orbitals, made orthogonal by Löwdin's method, and our own script averages over energy, so counts and shares are approximate.", "A shell's centre is the mean energy of the middle 80% of its filled states, over all its element's atoms, and its marks are the means around their 10% and 90% points. Its count includes its share of the bonds, so a formally empty shell has one too.", "Energies are from the Fermi level, and states are counted down to −12 eV, or −17 for Sb 5s and Sb 5p. A shell may have gaps between its marks, so its centre is a mean and needn't be a level. Weight in a distant band can pull a mark far out, and the centre too.", "Densities of states are of both spins, and are converged to about 5%, except beside narrow peaks and in dips. Those at the Fermi level are averaged over about 0.1 eV, so beside a steep edge they take in its tail.", "The rest of the states lies in shells that aren't named, such as most elements' outer s, or in no orbital, as between the atoms. Most metals' empty p shells aren't projected on, so their neighbours' counts and shares take in part of that weight.", "These states are calculated without spin–orbit coupling, which would split Sb 5p."], "values": {"filled_shells": {"Pd 4d": {"electrons_per_atom": 9.4, "centre_eV": -2.64, "lower_mark_eV": -4.6, "upper_mark_eV": -0.8}, "Cu 3d": {"electrons_per_atom": 9.8, "centre_eV": -1.94, "lower_mark_eV": -3.5, "upper_mark_eV": -0.8}, "Sb 5s": {"electrons_per_atom": 1.5, "centre_eV": -10.19, "lower_mark_eV": -11.1, "upper_mark_eV": -3.6}, "Sb 5p": {"electrons_per_atom": 3.1, "centre_eV": -4.24, "lower_mark_eV": -5.9, "upper_mark_eV": -1.0}}, "states_at_the_fermi_level_per_eV_per_atom": 0.52, "mean_states_per_eV_per_atom_in_ranges_from_the_fermi_level": {"−1.5 to 0 eV": 1.51, "−0.3 to 0 eV": 0.74, "0 to 0.3 eV": 0.41, "0 to 1.5 eV": 0.29}, "shares_at_the_fermi_level_percent": {"Pd 4d": 56, "Sb 5p": 14, "Cu 3d": 10, "Sb 5s": 3, "the rest": 18}, "states_at_the_fermi_level_per_eV_per_atom_of_its_element": {"Pd 4d": 0.4, "Cu 3d": 0.36, "Sb 5s": 0.096, "Sb 5p": 0.5}}, "structure": {"cell": {"a": 3.968, "c": 7.234}, "sites": [["Pd", "1a", 0, 0, 0], ["Pd", "4i", 0, 0.5, 0.2587], ["Cu", "1c", 0.5, 0.5, 0], ["Sb", "1b", 0, 0, 0.5]], "relaxed_in": "r²SCAN", "starting_structure": "a guess, made by putting other elements into a known structure and scaling its cell"}, "ground_state": {"method": "r²SCAN", "program": "our DFT code", "energy_above_hull_meV_per_atom": 59, "magnetic_order": "none"}, "notes_on_the_results": {"notes": ["Within 1.5 eV of the Fermi level the density of states, per eV and atom and averaged over about 0.1 eV, is highest (2.50) at −0.95 eV. Within 1.5 eV of the Fermi level it is lowest (0.20) at +1.05 eV."]}, "run_times": {"this_property": ["Our DFT code, r²SCAN single point with density of states (7 atoms, 405 k-points, 2,601-point k-mesh for the density of states): 49 s on 4 vCPUs (Intel Xeon)."]}}